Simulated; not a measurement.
{"material": "F-43m BP(111)B on P6₃/mmc MoSe₂(0001)", "family": "junctions of semiconductors and insulators", "design": {"substrate": "MoSe2", "film": "BP", "fit": 1}, "method": "One abrupt interface between two stoichiometric slabs in vacuum, at 0 K, with the film strained to the substrate. Indices are on the axes of each space group's standard setting. Each crystal was relaxed beforehand in r²SCAN+rVV10 in VASP. The learned potential PET-MAD ranked its faces and endings, and with D3 chose the arrangement, and but for magnetic metals and some other magnets set the film's thinning and inner displacements and each slab's far face, which DFT holds as they are. r²SCAN+rVV10 in our DFT code (PAW, 480 eV, dipole correction) relaxed up to 6 Å on each side of the interface, and the same atoms of each slab alone, for up to three pairs of endings. The values are those of the pair with the highest work of separation less the cost of its two cuts, which is the potential's less what the bare slabs gain in DFT. Band edges are those of the unstrained bulk crystals in HSE06, plus any spin–orbit shift from r²SCAN in VASP, lined up by the atoms' potentials in each slab's middle, and followed to the interface along any field there.", "check_against_measurements": {"summary": "The valence offsets were compared with published measurements on 103 pairs, whatever face was measured, and the conduction offsets on 40, many of them derived from measured gaps. They were 0.91 and 0.93 eV off (root mean square). Half of the valence offsets were within 0.38 eV, but 19 missed by over 1 eV, and the worst by 3.9 eV. Sorted afterwards, those with a face that is said to be made neutral by a partly filled plane, or with a warning of a field, did no better than predicting no change, and those with a gap of over 6 eV were about 1.2 eV off. The work and the dipole are unchecked. About a fifth of the library was added after this comparison: most of its magnets, ordered alloys and semimetals, every crystal of over 24 atoms, and those with Pr, Nd or a noble gas.", "properties": {"valence offset": {"bar": "missed, with a mean error in a change of 0.92 eV, against a bar of 0.35 and 1.76 for predicting no change", "least_change_taken_as_resolved": "0.95 eV"}, "conduction offset": {"bar": "missed, with a mean error in a change of 0.70 eV, against a bar of 0.35 and 1.42 for predicting no change", "least_change_taken_as_resolved": "0.95 eV"}}}, "known_limit": "Our DFT code often warns that a k-mesh, which is shifted off Γ, lacks the crystal's symmetry. For 107 bulk crystals with that warning, the HSE06 gaps were within 0.1 eV of VASP's. Its effect on the slabs is untested.", "warnings": ["Nothing tests how far the two crystals would react in time, or whether this interface could be grown. Other faces, endings or oxygen contents can give very different values."], "caution": "Some of these results are doubtful; see the notes after them.", "substrate": {"formula": "MoSe2", "space_group": "P6_3/mmc", "lattice_lengths_A": [3.31, 3.31, 13.126], "face": "(0001)", "cells_in_the_ending": 1, "outer_planes_before_relaxing": "Se, Mo at 1.7 Å", "on_the_relaxed_bare_face": "each element's outermost atom lies at a depth of 0.0 Å for Se and 1.7 Å for Mo", "hse06_gap_eV": 1.4, "r2scan_rvv10_gap_without_spin_orbit_coupling_eV": 1.0, "spin_orbit_coupling_included": true, "bare_ionisation_energy_eV": 5.4, "bare_electron_affinity_eV": 4.0}, "film": {"formula": "BP", "space_group": "F-43m", "lattice_lengths_A": [4.527, 4.527, 4.527], "face": "(111)B", "cells_in_the_ending": 4, "outer_planes_before_relaxing": "P₃, B₄ at 0.7 Å, P₄ at 2.6 Å", "on_the_relaxed_bare_face": "each element's outermost atom lies at a depth of 0.0 Å for P and 0.8 Å for B", "note": "The lattice lengths are the unstrained crystal's, and the bare levels the strained film's.", "hse06_gap_eV": 1.95, "r2scan_rvv10_gap_without_spin_orbit_coupling_eV": 1.38, "spin_orbit_coupling_included": false, "bare_ionisation_energy_eV": 6.66, "bare_electron_affinity_eV": 4.71}, "fit": "4 cells of BP(111)B on 4 of MoSe₂(0001), with [01-1] along [11-20], in 38.0 Å² and 120 atoms; the film is strained by +3.4% and +3.4% in the plane and −0.7% along its normal", "values": {"valence_offset_eV": -0.76, "conduction_offset_eV": -0.21, "work_of_separation_J_per_m2": 0.45, "shortest_distance_across_A": 3.39, "interface_dipole_eV": 0.5, "alignment": "staggered (type II), with the lower conduction edge in BP and the higher valence edge in MoSe₂"}, "standard_errors": {}, "definitions": {"valence_offset_eV": "The film's valence edge less the substrate's.", "conduction_offset_eV": "The film's conduction edge less the substrate's.", "work_of_separation_J_per_m2": "The energy to part the interface into two relaxed slabs, with the film still strained.", "shortest_distance_across_A": "The shortest distance between an atom of the substrate and one of the film.", "interface_dipole_eV": "How far joining raises the film's levels against the substrate's, from where a common vacuum level puts them."}, "search": ["the learned potential PET-MAD, with D3's dispersion, relaxed 32 placings of 2 pairs of endings, and has a work of separation of 0.45 J/m² for this one", "MoSe₂ ends, before relaxing and in one cell of its face, in Se, Mo at 1.7 Å", "BP(111)B is made neutral by a partly filled outer plane, and ends, before relaxing and in 4 cells of its face, in P₃, B₄ at 0.7 Å, P₄ at 2.6 Å"], "other_endings": ["in the same DFT with BP ending in B, P₄ at 2.0 Å, B₄ at 2.6 Å, which ranks 0.26 J/m² behind: valence offset +0.27 eV, conduction offset +0.82 eV, dipole +0.87 eV and work of separation 0.15 J/m², with a bare ionisation energy of 6.00 eV for BP and B–Se nearest across (its joined cell's furthest atom, of Se, moved 0.17 Å; less sure, for a field in a slab, next to no gap in the joined cell, states deep in a bare slab's gap and a rearranged bare slab)"], "bonding": "shortest distance across 3.39 Å (P–Se, the film's atom first); contacts within 1.17 times their covalent radii and 0.7 Å of both atoms' shortest: none", "structure": {"cell_A": [[6.62, 0.0, 0.0], [-3.31, 5.733, 0.0], [0.0, 0.0, 64.0]], "symbols": "Se Mo Se Se Mo Se Se Mo Se Se Mo Se Se Mo Se Se Mo Se Se Mo Se Se Mo Se Se Mo Se Se Mo Se Se Mo Se Se Mo Se Se Mo Se Se Mo Se Se Mo Se Se Mo Se P B B B B P P P P B B B B P P P P B B B B P P P P B B B B P P P P B B B B P P P P B B B B P P P P B B B B P P P P B B B B P P P P B B B B P P P", "substrate_atoms": 48, "positions_from_the_learned_potential_A": [[1.66, 0.96, 7.72], [0.0, 1.91, 9.38], [1.66, 0.95, 11.03], [0.0, 1.91, 14.31], [1.66, 0.96, 15.97], [0.0, 1.91, 17.63], [1.66, 0.96, 20.88], [0.0, 1.91, 22.53], [1.66, 0.96, 24.19], [1.61, 2.88, 27.4], [3.27, 1.93, 29.04], [1.62, 2.89, 30.7], [0.0, 3.82, 7.72], [-1.65, 4.78, 9.38], [0.0, 3.82, 11.03], [-1.66, 4.78, 14.31], [0.0, 3.82, 15.97], [-1.66, 4.78, 17.63], [0.0, 3.82, 20.88], [-1.66, 4.78, 22.53], [0.0, 3.82, 24.19], [3.27, 0.02, 27.39], [1.61, 4.8, 29.04], [3.27, 0.02, 30.7], [4.97, 0.96, 7.72], [3.31, 1.91, 9.38], [4.97, 0.95, 11.03], [3.31, 1.91, 14.31], [4.96, 0.96, 15.97], [3.31, 1.91, 17.63], [4.96, 0.96, 20.88], [3.31, 1.91, 22.53], [4.96, 0.96, 24.19], [4.93, 2.88, 27.4], [-0.04, 1.93, 29.07], [4.91, 2.89, 30.7], [3.31, 3.82, 7.72], [1.66, 4.78, 9.38], [3.31, 3.82, 11.03], [1.66, 4.78, 14.31], [3.31, 3.82, 15.97], [1.66, 4.78, 17.63], [3.31, 3.82, 20.88], [1.66, 4.78, 22.53], [3.31, 3.82, 24.19], [6.58, 0.02, 27.4], [-1.69, 4.8, 29.05], [6.58, 0.01, 30.7], [6.55, 0.04, 56.28], [3.24, 4.08, 54.88], [1.4, 0.89, 54.87], [5.08, 0.89, 54.87], [-0.07, 3.86, 54.62], [3.24, 0.04, 54.42], [4.89, 2.91, 54.42], [1.58, 2.91, 54.42], [6.55, 0.04, 53.9], [4.89, 2.91, 52.32], [3.24, 0.04, 52.32], [6.55, 0.04, 52.04], [1.59, 2.9, 52.32], [1.57, 4.8, 51.62], [-0.07, 1.97, 51.62], [3.24, 1.95, 51.68], [-1.71, 4.81, 51.62], [-0.07, 1.95, 49.66], [1.58, 4.81, 49.66], [-1.73, 4.81, 49.66], [3.24, 1.95, 49.66], [3.24, 3.86, 49.03], [1.58, 0.99, 49.03], [4.89, 0.99, 49.03], [-0.07, 3.86, 49.03], [1.58, 0.99, 47.07], [3.24, 3.86, 47.07], [-0.07, 3.86, 47.07], [4.89, 0.99, 47.07], [4.89, 2.9, 46.44], [3.24, 0.03, 46.44], [6.55, 0.03, 46.44], [1.58, 2.9, 46.44], [3.24, 0.03, 44.47], [4.89, 2.9, 44.47], [1.58, 2.9, 44.47], [6.55, 0.03, 44.47], [-0.07, 1.95, 43.84], [1.58, 4.81, 43.84], [-1.73, 4.81, 43.84], [3.24, 1.95, 43.84], [1.58, 4.81, 41.88], [-0.07, 1.95, 41.88], [3.24, 1.95, 41.88], [-1.73, 4.81, 41.88], [1.58, 0.99, 41.25], [3.24, 3.86, 41.25], [-0.07, 3.86, 41.25], [4.89, 0.99, 41.25], [3.24, 3.86, 39.28], [1.58, 0.99, 39.28], [4.89, 0.99, 39.28], [-0.07, 3.86, 39.28], [3.24, 0.03, 38.65], [4.89, 2.9, 38.65], [1.58, 2.9, 38.65], [6.55, 0.03, 38.65], [4.9, 2.9, 36.68], [3.24, 0.04, 36.72], [6.55, 0.05, 36.67], [1.58, 2.9, 36.68], [1.58, 4.82, 36.06], [-0.07, 1.95, 36.05], [3.24, 1.95, 36.06], [-1.73, 4.81, 36.06], [-0.07, 1.95, 34.11], [1.17, 5.06, 34.18], [-1.31, 5.06, 34.18], [3.24, 1.47, 34.19], [1.57, 1.01, 33.38], [4.92, 1.01, 33.37], [-0.07, 3.83, 33.37]], "relaxed_positions_A": [[1.66, 0.96, 7.72], [0.0, 1.91, 9.38], [1.66, 0.95, 11.03], [0.0, 1.91, 14.31], [1.66, 0.96, 15.97], [0.0, 1.91, 17.63], [1.66, 0.96, 20.88], [0.0, 1.91, 22.53], [1.66, 0.96, 24.19], [1.62, 2.88, 27.45], [3.28, 1.92, 29.1], [1.63, 2.89, 30.75], [0.0, 3.82, 7.72], [-1.65, 4.78, 9.38], [0.0, 3.82, 11.03], [-1.66, 4.78, 14.31], [0.0, 3.82, 15.97], [-1.66, 4.78, 17.63], [0.0, 3.82, 20.88], [-1.66, 4.78, 22.53], [0.0, 3.82, 24.19], [3.28, 0.02, 27.44], [1.62, 4.8, 29.1], [3.28, 0.02, 30.76], [4.97, 0.96, 7.72], [3.31, 1.91, 9.38], [4.97, 0.95, 11.03], [3.31, 1.91, 14.31], [4.96, 0.96, 15.97], [3.31, 1.91, 17.63], [4.96, 0.96, 20.88], [3.31, 1.91, 22.53], [4.96, 0.96, 24.19], [4.94, 2.88, 27.45], [-0.03, 1.93, 29.11], [4.93, 2.89, 30.75], [3.31, 3.82, 7.72], [1.66, 4.78, 9.38], [3.31, 3.82, 11.03], [1.66, 4.78, 14.31], [3.31, 3.82, 15.97], [1.66, 4.78, 17.63], [3.31, 3.82, 20.88], [1.66, 4.78, 22.53], [3.31, 3.82, 24.19], [6.59, 0.02, 27.45], [-1.68, 4.8, 29.1], [6.59, 0.01, 30.75], [6.57, 0.03, 56.47], [3.26, 4.07, 55.07], [1.42, 0.88, 55.06], [5.1, 0.88, 55.06], [-0.05, 3.86, 54.81], [3.26, 0.03, 54.61], [4.91, 2.9, 54.61], [1.6, 2.9, 54.61], [6.57, 0.04, 54.09], [4.91, 2.9, 52.51], [3.26, 0.03, 52.51], [6.57, 0.03, 52.23], [1.61, 2.9, 52.51], [1.59, 4.8, 51.81], [-0.05, 1.96, 51.81], [3.26, 1.94, 51.87], [-1.69, 4.8, 51.81], [-0.05, 1.94, 49.85], [1.6, 4.81, 49.85], [-1.71, 4.81, 49.85], [3.26, 1.94, 49.85], [3.26, 3.85, 49.22], [1.6, 0.98, 49.22], [4.91, 0.98, 49.22], [-0.05, 3.85, 49.22], [1.6, 0.98, 47.26], [3.26, 3.85, 47.26], [-0.05, 3.85, 47.26], [4.91, 0.98, 47.26], [4.91, 2.89, 46.63], [3.26, 0.03, 46.63], [6.57, 0.03, 46.63], [1.6, 2.89, 46.63], [3.26, 0.03, 44.67], [4.91, 2.89, 44.67], [1.6, 2.89, 44.67], [6.57, 0.03, 44.67], [-0.05, 1.94, 44.03], [1.6, 4.81, 44.03], [-1.71, 4.81, 44.03], [3.26, 1.94, 44.03], [1.6, 4.81, 42.07], [-0.05, 1.94, 42.07], [3.26, 1.94, 42.07], [-1.71, 4.81, 42.07], [1.6, 0.98, 41.44], [3.26, 3.85, 41.44], [-0.05, 3.85, 41.44], [4.91, 0.98, 41.44], [3.26, 3.85, 39.48], [1.6, 0.98, 39.48], [4.91, 0.98, 39.48], [-0.05, 3.85, 39.48], [3.26, 0.03, 38.84], [4.91, 2.89, 38.84], [1.6, 2.89, 38.84], [6.57, 0.03, 38.84], [4.92, 2.89, 36.87], [3.26, 0.03, 36.91], [6.57, 0.03, 36.87], [1.6, 2.89, 36.87], [1.6, 4.81, 36.24], [-0.05, 1.94, 36.25], [3.26, 1.94, 36.24], [-1.71, 4.8, 36.24], [-0.05, 1.94, 34.32], [1.14, 5.07, 34.37], [-1.24, 5.07, 34.37], [3.26, 1.4, 34.37], [1.57, 1.0, 33.56], [4.95, 1.0, 33.56], [-0.05, 3.81, 33.56]], "largest_force_eV_per_A": 0.052}, "notes_on_the_results": {"warnings": ["The slab of BP carries a field, by which its levels are put 0.13 eV higher at the interface than in its middle. The values are less sure for that.", "Alone, the slab of BP has states deep in its gap, as a face that isn't fully reconstructed does. Its bare levels, the dipole and the work may therefore be far from a real surface's, and so may the line-up where the crystals hardly bond.", "The joined cell has rearranged, moving an atom of Mo in MoSe₂ by 1.9 Å, and another search could end elsewhere.", "Alone, the slab of MoSe₂ has rearranged, moving an atom of Mo by 1.9 Å, much as in the joined cell. Its bare levels are that slab's, and the work is measured against it."]}, "run_times": ["structure search with the learned potential PET-MAD and D3 (120 atoms): 547 s on 16 vCPUs (AMD EPYC).", "r²SCAN+rVV10 potentials and edges of a bulk crystal in our DFT code, 2 runs (2 to 6 atoms): 5 to 6 s each on 16 vCPUs (AMD EPYC, Intel Xeon).", "HSE06 band edges of a bulk crystal in our DFT code, 2 runs (2 to 6 atoms): 7 to 9 s each on 16 vCPUs (AMD EPYC, Intel Xeon).", "r²SCAN+rVV10 relaxation of a slab in our DFT code, 5 runs (48 to 120 atoms): 67 to 1,105 s each on 16 vCPUs (AMD EPYC).", "r²SCAN+rVV10 single point of a slab in our DFT code, 5 runs (48 to 120 atoms): 31 to 195 s each on 16 vCPUs (AMD EPYC, Intel Xeon)."]}